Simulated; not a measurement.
{"formula": "CmSbSe", "space_group": "P4/nmm", "property": "Bader charges", "method": {"name": "r²SCAN+rVV10, with Bader's analysis of the density", "program": "our DFT code", "known_error": "In our tests on over 100 crystals, our DFT code's and VASP's mean charges of an element differed by 0.01 e in the median, and by about 0.3 e at most, in perchlorates, where our DFT code's match a calculation with all the electrons."}, "notes": ["A Bader charge is not an oxidation state: in a salt it's usually smaller, and in an alloy it also counts how the atoms share the space.", "Our own script averages the atoms' charges, and gives any maximum of the density on a bond between two like atoms of a non-metal or metalloid to those atoms.", "Electrons between the atoms, as in an electride, count as an atom's unless the density has a maximum there.", "The values leave out spin–orbit coupling.", "The remaining notes are on the crystal's structure and ground state.", "Nearly all the compounds of Cm from which the hull is built are copies of like elements' compounds, so a missing competing phase is likelier than usual."], "caution": "The crystal's structure or ground state is in some doubt; see the notes after the results.", "structure": {"origin_choice": 2, "cell": {"a": 4.168, "c": 8.96}, "sites": [["Cm", "2c", 0.25, 0.25, 0.2961], ["Sb", "2a", 0.75, 0.25, 0], ["Se", "2c", 0.25, 0.25, 0.6266]], "relaxed_in": "r²SCAN+rVV10", "starting_structure": "a guess, made by putting other elements into another crystal's structure, with its cell estimated from like compounds, by learned potentials and a fit to DFT's volumes"}, "values": {"mean_charges_e": {"Cm": 1.66, "Sb": -0.46, "Se": -1.2}, "mean_basin_volumes_Å3": {"Cm": 20.4, "Sb": 28.1, "Se": 29.3}}, "ground_state": {"method": "r²SCAN+rVV10", "program": "our DFT code", "energy_above_hull_meV_per_atom": 0, "magnetic_order": "antiferromagnetic"}, "notes_on_the_results": {"notes": ["The remaining notes are on the crystal's structure and ground state.", "r²SCAN+rVV10 can choose the wrong magnetic order in a metal."]}, "run_times": {"this_property": ["Our DFT code, r²SCAN+rVV10 single point with Bader charges (12 atoms, 192 k-points, spin-polarised): 47 s on 16 vCPUs (Intel Xeon)."]}}